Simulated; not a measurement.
{"formula": "Ba2Cd(OH)6", "space_group": "P2_1/c", "property": "Bader charges", "method": {"name": "r²SCAN, with Bader's analysis of the density", "program": "our DFT code", "known_error": "In our tests on over 100 crystals, our DFT code's and VASP's mean charges of an element differed by 0.01 e in the median, and by about 0.3 e at most, in perchlorates, where our DFT code's match a calculation with all the electrons."}, "notes": ["A Bader charge is not an oxidation state: in a salt it's usually smaller, and in an alloy it also counts how the atoms share the space.", "Our own script averages the atoms' charges, and gives any maximum of the density on a bond between two like atoms of a non-metal or metalloid to those atoms.", "The remaining notes are on the crystal's structure and ground state.", "The gap in r²SCAN is typically 20 to 30% too narrow, by our tests."], "values": {"mean_charges_e": {"Ba": 1.64, "Cd": 1.3, "O": -1.31, "H": 0.55}, "mean_basin_volumes_Å3": {"Ba": 23.6, "Cd": 14.6, "O": 15.9, "H": 2.3}}, "structure": {"cell": {"a": 6.046, "b": 6.554, "c": 10.498, "beta": 124.63}, "sites": [["Ba", "4e", 0.274, 0.0668, 0.7457], ["Cd", "2a", 0, 0, 0], ["O", "4e", 0.164, 0.0295, 0.2573], ["O", "4e", 0.2252, 0.7088, 0.0415], ["O", "4e", 0.3809, 0.2154, 0.0513], ["H", "4e", 0.2947, 0.1787, 0.4731], ["H", "4e", 0.3076, 0.5681, 0.8178], ["H", "4e", 0.3162, 0.7105, 0.9898]], "relaxed_in": "r²SCAN", "starting_structure": "a guess, made by putting other elements into another crystal's structure, and relaxing or resizing it with learned potentials"}, "ground_state": {"method": "r²SCAN", "program": "our DFT code", "energy_above_hull_meV_per_atom": 0, "magnetic_order": "none"}, "run_times": {"this_property": ["Our DFT code, r²SCAN single point with Bader charges (30 atoms, 120 k-points): 10 s on 16 vCPUs (AMD EPYC)."]}}